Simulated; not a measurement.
{"title": "N dissolved in ZrSi₂, between its sites and at its vacancies", "series": ["Light impurities in ZrSi₂, at Si vacancies", "Light impurities in ZrSi₂, at Zr vacancies", "Light impurities in ZrSi₂, between the sites", "N in silicides, at vacancies", "N in silicides, between the sites"], "method": "Plane-wave PAW DFT in VASP 6.6.1, in a neutral periodic cell of the ideal crystal, of fixed size, with no spin–orbit coupling. The supercells have no spin, though PBEsol tested the guest's main structures for a moment. The learned potentials PET-MAD-S 1.6 and PET-OMat-S 1.0 proposed structures and shaped the optimiser's steps, and give none of the values. r²SCAN relaxed them with quicker settings: a coarse 2×2×2 k-mesh, a smearing of 0.2 eV, a cutoff of 400 eV, and softer PAW datasets, some with fewer semicore shells. Those also gave the guest's force constants, by central differences with the host held still. Its final energies are single points at 500 eV, with the recommended or harder datasets, on a 4×4×4 mesh in the coarse mesh's density (Harris's energy), extrapolated from a smearing of 0.1 eV to none. For those each structure was given any symmetry that it had within 0.1 Å, and stretched to those datasets' lattice, which was relaxed at 800 eV. r²SCAN+rVV10, PBEsol and RPBE gave single points at those structures on the coarse mesh, stretched to each one's own lattice (for r²SCAN+rVV10 only to first order, by the pressure), and take r²SCAN's correction for the mesh and its force constants. Each relaxed its own gases and elements.", "search": "Each potential relaxed the guest from starts all over the crystal and within 2.8 Å of each vacancy, and shook the lowest forms. Forms with a neighbour of another element in the vacancy, and the guest at that neighbour's site, were also sought. r²SCAN screened the unlike low ones by single points, and relaxed the likeliest. A lower form can be missed, and the guest meets no other defect or guest. Twenty random cases were searched again, harder and from another seed but with the same potentials. They gave no lower interstitial, and one trap that was 0.04 eV lower. ", "definitions": "A solution energy is that of putting one guest atom in the crystal, in the lowest form found, and is positive where that costs energy. It's static unless it has the zero-point energies, of the guest and the gas alone. At a vacancy the guest may take the empty site or lie beside it, and the removed atom joins its own pure element (diamond-cubic Si; hexagonal close-packed Zr), so those energies are lower in a crystal that is poor in that element, and the sites are not for one equilibrium. A binding energy is that gained when an interstitial guest meets a vacancy that is already there. A solubility is the guests per host atom in equilibrium with 1 bar of each named gas, for an ideal gas and guests that don't meet. Above about −2 it only says how far the guest's activity must fall for the solution to be dilute, and any compound that the guest forms with the host would cap it. Values at a temperature count the guest's own harmonic vibrations and its equivalent places, but not the host's vibrations, expansion, melting or changes of phase, which can be worth a decade or two. A relaxation volume is the defect's swelling of the crystal at a fixed shape: the rise in the cell's pressure times its volume, over the bulk modulus for an even scaling of the perfect crystal. A free crystal's can differ much where the crystal is anisotropic or its atoms shift under pressure, and a small one even in sign. The strain energy is roughly what the even swelling would release, and hasn't been taken off.", "known_errors": "We found no sound measurement for this sort of guest and host, so these values are unchecked. In tests, a still finer mesh moved solution and binding energies by up to 0.07 eV (6%) in eight cases, harder datasets at 600 eV by up to 0.04 eV (1%) in six, and a self-consistent density moved five solution energies by up to 0.03 eV (1%). Seventeen metals' vacancies were within 3% of a second program's. The fine mesh's own correction can be 0.6 eV (20 to 60%), so the other methods, which borrow it, aren't wholly independent. The cell's size wasn't tested. Relaxation volumes come from the coarse mesh, and were up to 12% off for five interstitials, and probably about 20% for copper's vacancy, though one doubtful test gave 50%.", "host": {"name": "ZrSi₂", "structure": "ZrSi₂ type (C49)", "space_group": "Cmcm (63)", "r²SCAN lattice constants, Å": [3.688, 14.867, 3.666], "r²SCAN bulk modulus, under a uniform stretch with no relaxation, GPa": 136, "supercell": "120 sites, about 14 Å or more from their images", "formation energy, eV per atom": {"r²SCAN": -0.66, "r²SCAN+rVV10": -0.68, "PBEsol": -0.76, "RPBE": -0.63}, "r²SCAN mean Bader charges, e": {"Zr": 1.41, "Si": -0.71}}, "forms": {"as an interstitial": {"solution energy, eV": {"from N₂ gas": {"static": {"r²SCAN": 1.2, "r²SCAN+rVV10": 1.11, "PBEsol": 1.16, "RPBE": 1.57}, "with zero-point energies": {"r²SCAN": 1.22, "r²SCAN+rVV10": 1.13, "PBEsol": 1.18, "RPBE": 1.6}}, "from NH₃, leaving H₂": {"static": {"r²SCAN": 2.19, "r²SCAN+rVV10": 2.1, "PBEsol": 2.39, "RPBE": 2.39}, "with zero-point energies": {"r²SCAN": 1.77, "r²SCAN+rVV10": 1.68, "PBEsol": 1.98, "RPBE": 1.99}}}, "agreement": "r²SCAN, r²SCAN+rVV10, PBEsol and RPBE put the static solution energy from N₂ gas from 1.11 to 1.57 eV, a spread of 38% of r²SCAN's value.", "log₁₀ of the solubility in this form": {"under N₂": {"100 °C": {"r²SCAN": -21.0, "r²SCAN+rVV10": -19.8, "PBEsol": -20.3, "RPBE": -26.2}, "400 °C": {"r²SCAN": -13.7, "r²SCAN+rVV10": -13.0, "PBEsol": -13.2, "RPBE": -16.6}, "800 °C": {"r²SCAN": -10.2, "r²SCAN+rVV10": -9.7, "PBEsol": -9.9, "RPBE": -12.0}}, "under NH₃ and H₂": {"100 °C": {"r²SCAN": -24.3, "r²SCAN+rVV10": -23.1, "PBEsol": -26.9, "RPBE": -27.3}, "400 °C": {"r²SCAN": -12.9, "r²SCAN+rVV10": -12.3, "PBEsol": -14.3, "RPBE": -14.6}, "800 °C": {"r²SCAN": -7.4, "r²SCAN+rVV10": -7.0, "PBEsol": -8.3, "RPBE": -8.5}}}, "r²SCAN's lowest form": {"form": "The guest lies 1.63 Å from the nearest site, which is one of Si.", "guest's nearest atoms' distances, Å": {"Si": [1.75, 2.01, 2.01], "Zr": [2.16, 2.16]}, "guest's Bader charge, e": -2.17, "guest's Bader volume, Å³": 11.6, "quanta of the guest's vibrations, meV": [35, 80, 82], "relaxation volume, Å³": 10.5, "strain energy of the fixed cell, eV": 0.02, "atoms around the guest (x y z from it, Å)": "Si 0.00 -1.75 0.00; Si 0.00 1.16 -1.64; Si 0.00 1.16 1.64; Zr 2.10 0.50 0.00; Zr -2.10 0.50 0.00; Si 0.00 2.91 0.00; Si 1.93 -1.67 -1.85; Si 1.93 -1.67 1.85; Si -1.93 -1.67 -1.85; Si -1.93 -1.67 1.85"}, "other low forms": [{"static energy over that form, eV": {"r²SCAN": 0.06, "r²SCAN+rVV10": 0.07, "PBEsol": 0.05, "RPBE": 0.09}, "in r²SCAN": {"form": "The guest lies 1.63 Å from the nearest site, which is one of Si.", "guest's nearest atoms' distances, Å": {"Si": [1.71, 1.77], "Zr": [2.17, 2.17]}, "guest's Bader charge, e": -2.19, "guest's Bader volume, Å³": 12.0, "quanta of the guest's vibrations, meV": [45, 74, 96], "relaxation volume, Å³": 10.9, "strain energy of the fixed cell, eV": 0.02, "atoms around the guest (x y z from it, Å)": "Si -0.30 1.69 0.00; Si 1.38 -1.11 0.00; Zr -0.41 -0.60 -2.04; Zr -0.41 -0.60 2.04; Si -2.20 -1.46 0.00; Si 1.53 1.62 -1.95; Si 1.53 1.62 1.95; Si -2.22 1.58 -1.88; Si -2.22 1.58 1.88"}}, {"static energy over that form, eV": {"r²SCAN": 0.11, "r²SCAN+rVV10": 0.1, "PBEsol": 0.0, "RPBE": 0.11}, "in r²SCAN": {"form": "The guest lies 1.72 Å from the nearest site, which is one of Si.", "guest's nearest atoms' distances, Å": {"Si": [1.77, 1.94, 1.94], "Zr": [2.19, 2.19]}, "guest's Bader charge, e": -2.27, "guest's Bader volume, Å³": 11.9, "quanta of the guest's vibrations, meV": [43, 76, 80], "relaxation volume, Å³": 9.4, "strain energy of the fixed cell, eV": 0.02, "atoms around the guest (x y z from it, Å)": "Si 0.00 -1.77 0.00; Si 1.62 1.07 0.00; Si -1.62 1.07 0.00; Zr 0.00 0.45 -2.15; Zr 0.00 0.45 2.15; Si 1.86 -1.73 -1.92; Si 1.86 -1.73 1.92; Si -1.86 -1.73 -1.92; Si -1.86 -1.73 1.92"}}]}, "at the Si vacancy": {"site": "Si has 2 kinds of site, and its lowest vacancy found is on the Wyckoff site 4c with or without the guest.", "lone vacancy's formation energy, eV": {"r²SCAN": 0.84, "r²SCAN+rVV10": 0.94, "PBEsol": 1.29, "RPBE": 0.91}, "solution energy, with the making of the vacancy, eV": {"from N₂ gas": {"static": {"r²SCAN": 1.1, "r²SCAN+rVV10": 1.1, "PBEsol": 1.51, "RPBE": 1.61}, "with zero-point energies": {"r²SCAN": 1.13, "r²SCAN+rVV10": 1.12, "PBEsol": 1.54, "RPBE": 1.64}}, "from NH₃, leaving H₂": {"static": {"r²SCAN": 2.09, "r²SCAN+rVV10": 2.1, "PBEsol": 2.74, "RPBE": 2.43}, "with zero-point energies": {"r²SCAN": 1.68, "r²SCAN+rVV10": 1.68, "PBEsol": 2.33, "RPBE": 2.03}}}, "binding energy, eV": {"static": {"r²SCAN": 0.94, "r²SCAN+rVV10": 0.95, "PBEsol": 0.94, "RPBE": 0.87}, "with zero-point energies": {"r²SCAN": 0.94, "r²SCAN+rVV10": 0.94, "PBEsol": 0.93, "RPBE": 0.87}}, "agreement": "r²SCAN, r²SCAN+rVV10, PBEsol and RPBE put the static binding energy from 0.87 to 0.95 eV, a spread of 9% of r²SCAN's value.", "log₁₀ of the vacancies per host atom that would trap half of the guests": {"100 °C": {"r²SCAN": -13.3, "r²SCAN+rVV10": -13.4, "PBEsol": -13.0, "RPBE": -12.4}, "400 °C": {"r²SCAN": -7.5, "r²SCAN+rVV10": -7.6, "PBEsol": -7.3, "RPBE": -7.0}, "800 °C": {"r²SCAN": -4.8, "r²SCAN+rVV10": -4.8, "PBEsol": -4.6, "RPBE": -4.5}}, "in r²SCAN": {"form": "The guest lies 1.69 Å from the nearest site, which is one of Si. Site with no atom of its own within 0.7 Å: Si (2.0 Å from the guest).", "guest's nearest atoms' distances, Å": {"Si": [1.76], "Zr": [2.09, 2.09, 2.24]}, "guest's Bader charge, e": -1.91, "guest's Bader volume, Å³": 12.4, "quanta of the guest's vibrations, meV": [59, 70, 74], "relaxation volume, Å³": 3.7, "strain energy of the fixed cell, eV": 0.0, "atoms around the guest (x y z from it, Å)": "Si -1.76 -0.02 0.00; Zr 0.18 -0.91 -1.87; Zr 0.18 -0.91 1.87; Zr 0.14 2.24 0.00; Si 2.04 1.29 1.77; Si 2.04 1.29 -1.77; Si -1.75 1.53 1.90; Si -1.75 1.53 -1.90; Si 0.17 -3.12 0.00"}}, "at the Zr vacancy": {"lone vacancy's formation energy, eV": {"r²SCAN": 3.66, "r²SCAN+rVV10": 3.74, "PBEsol": 3.68, "RPBE": 3.37}, "solution energy, with the making of the vacancy, eV": {"from N₂ gas": {"static": {"r²SCAN": 3.35, "r²SCAN+rVV10": 3.32, "PBEsol": 3.39, "RPBE": 3.57}, "with zero-point energies": {"r²SCAN": 3.39, "r²SCAN+rVV10": 3.35, "PBEsol": 3.42, "RPBE": 3.61}}, "from NH₃, leaving H₂": {"static": {"r²SCAN": 4.35, "r²SCAN+rVV10": 4.32, "PBEsol": 4.61, "RPBE": 4.39}, "with zero-point energies": {"r²SCAN": 3.93, "r²SCAN+rVV10": 3.91, "PBEsol": 4.21, "RPBE": 3.99}}}, "binding energy, eV": {"static": {"r²SCAN": 1.5, "r²SCAN+rVV10": 1.52, "PBEsol": 1.46, "RPBE": 1.37}, "with zero-point energies": {"r²SCAN": 1.49, "r²SCAN+rVV10": 1.51, "PBEsol": 1.45, "RPBE": 1.36}}, "agreement": "r²SCAN, r²SCAN+rVV10, PBEsol and RPBE put the static binding energy from 1.37 to 1.52 eV, a spread of 10% of r²SCAN's value.", "log₁₀ of the vacancies per host atom that would trap half of the guests": {"100 °C": {"r²SCAN": -20.8, "r²SCAN+rVV10": -21.1, "PBEsol": -19.9, "RPBE": -19.1}, "400 °C": {"r²SCAN": -11.6, "r²SCAN+rVV10": -11.8, "PBEsol": -11.1, "RPBE": -10.7}, "800 °C": {"r²SCAN": -7.3, "r²SCAN+rVV10": -7.5, "PBEsol": -7.0, "RPBE": -6.8}}, "in r²SCAN": {"form": "The guest lies 1.65 Å from the nearest site, which is one of Zr. Site with no atom of its own within 0.7 Å: Zr (1.6 Å from the guest).", "guest's nearest atoms' distances, Å": {"Si": [1.77, 1.81, 1.81], "Zr": [2.29]}, "guest's Bader charge, e": -2.29, "guest's Bader volume, Å³": 13.8, "quanta of the guest's vibrations, meV": [53, 77, 86], "relaxation volume, Å³": -4.2, "strain energy of the fixed cell, eV": 0.0, "atoms around the guest (x y z from it, Å)": "Si 0.00 -1.77 -0.07; Si 1.53 0.96 -0.06; Si -1.53 0.96 -0.06; Zr 0.00 0.37 -2.26; Si -1.89 -1.77 1.69; Si 1.89 -1.77 1.69; Si -1.84 -1.78 -2.09; Si 1.84 -1.78 -2.09"}}}, "run_times": ["a perfect crystal, relaxed in r²SCAN in VASP, 4 runs (2 to 6 atoms): 74 to 1,151 s each on 32 vCPUs (AMD EPYC, Intel Xeon).", "a perfect crystal, relaxed in PBEsol in VASP, 3 runs (2 to 6 atoms): 35 to 1,003 s each on 32 vCPUs (AMD EPYC).", "a perfect crystal, relaxed in RPBE in VASP, 3 runs (2 to 6 atoms): 33 to 723 s each on 32 vCPUs (AMD EPYC, Intel Xeon).", "a perfect crystal, relaxed in r²SCAN+rVV10 in VASP, 3 runs (2 to 6 atoms): 77 to 1,486 s each on 32 vCPUs (AMD EPYC).", "a reference gas, relaxed in r²SCAN in VASP, with its vibrations, 3 runs (2 to 4 atoms): 197 to 542 s each on 16 vCPUs (AMD EPYC).", "a reference gas, relaxed in PBEsol in VASP, with its vibrations, 3 runs (2 to 4 atoms): 131 to 211 s each on 16 vCPUs (AMD EPYC).", "a reference gas, relaxed in RPBE in VASP, with its vibrations, 3 runs (2 to 4 atoms): 90 to 210 s each on 16 vCPUs (AMD EPYC).", "a reference gas, relaxed in r²SCAN+rVV10 in VASP, with its vibrations, 3 runs (2 to 4 atoms): 550 to 1,448 s each on 16 vCPUs (AMD EPYC).", "single points in r²SCAN and r²SCAN+rVV10 in VASP, with Bader charges by critic2, and r²SCAN's levels on the fine mesh, 14 runs (119 to 121 atoms): 3,126 to 8,940 s each on 32 vCPUs (AMD EPYC, Intel Xeon).", "a PBEsol single point in VASP, on the coarse mesh, 14 runs (119 to 121 atoms): 698 to 1,309 s each on 16 vCPUs (AMD EPYC, Intel Xeon).", "a RPBE single point in VASP, on the coarse mesh, 14 runs (119 to 121 atoms): 908 to 1,303 s each on 16 vCPUs (AMD EPYC, Intel Xeon).", "a search for forms and paths with the learned potential PET-MAD-S 1.6, which only proposes structures (121 atoms): 2,556 s on 8 vCPUs (AMD EPYC).", "a search for forms and paths with the learned potential PET-OMat-S 1.0, which only proposes structures (121 atoms): 2,506 s on 8 vCPUs (AMD EPYC).", "the choice of the next runs, with any further paths from the learned potential PET-MAD-S 1.6, 15 runs: 2 to 353 s each on 4 vCPUs (AMD EPYC, Intel Xeon).", "a r²SCAN single point in VASP, to screen a proposed structure, 119 runs (119 to 121 atoms): 588 to 2,113 s each on 16 vCPUs (AMD EPYC, Intel Xeon).", "a r²SCAN relaxation in VASP, with the guest's force constants, 7 runs (120 to 121 atoms): 2,208 to 6,083 s each on 32 vCPUs (AMD EPYC, Intel Xeon).", "a r²SCAN search for a saddle in VASP, with the guest's force constants and a descent to its ends, 9 runs (121 atoms): 1,673 to 21,456 s each on 32 vCPUs (AMD EPYC).", "a r²SCAN search for a saddle in VASP, from an elastic band, with the guest's force constants and a descent to its ends, 3 runs (121 atoms): 8,442 to 38,372 s each on 32 vCPUs (AMD EPYC).", "PBEsol single points in VASP, with and without spin, 4 runs (120 to 121 atoms): 2,051 to 2,533 s each on 16 vCPUs (AMD EPYC, Intel Xeon).", "a search for single sites' forms with the learned potential PET-MAD-S 1.6, which only proposes structures, 2 runs (119 atoms): 429 to 802 s each on 4 vCPUs (AMD EPYC).", "a search for single sites' forms with the learned potential PET-OMat-S 1.0, which only proposes structures, 2 runs (119 atoms): 279 to 476 s each on 4 vCPUs (AMD EPYC).", "a r²SCAN relaxation in VASP, 2 runs (119 atoms): 895 to 1,904 s each on 32 vCPUs (AMD EPYC, Intel Xeon).", "a search for the guest's forms at a vacancy with the learned potential PET-MAD-S 1.6, which only proposes structures, 4 runs (120 atoms): 220 to 378 s each on 8 vCPUs (AMD EPYC, Intel Xeon).", "a search for the guest's forms at a vacancy with the learned potential PET-OMat-S 1.0, which only proposes structures, 2 runs (120 atoms): 170 to 195 s each on 8 vCPUs (AMD EPYC)."]}